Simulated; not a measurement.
{"formula": "Sr2GeTe2S2", "space_group": "P2_1/m", "property": "phonon spectrum", "method": {"name": "harmonic phonons by finite displacements in r²SCAN+rVV10", "program": "The DFT code for the forces and phonopy 4.13 for the interpolation, with our own scripts for the force constants and sums", "known_error": "In our tests of r²SCAN on insulators without moments, the highest optical frequency at Γ, without any longitudinal shift, was typically 1.3% from the measured one (91 crystals) and the entropy at 298 K 1.2% (62), with nine in ten within about 6 and 4%, but one soft polar mode was 30% too low."}, "notes": ["The force constants are from frozen waves at 8 distinct wavevectors, on a superlattice that is at least 13 Å across.", "The LO–TO splitting is from Born charges and ε∞ found by perturbation theory with r²SCAN.", "The optical frequencies at Γ are without the shift of the longitudinal modes.", "The sums over the modes are given whether or not the crystal survives to each temperature, and leave out anharmonicity and thermal expansion.", "An instability between the calculated wavevectors could be missed, as could a weak one to a uniform strain.", "The Debye temperature is that of a Debye spectrum with the same mean frequency, and can lie far from the usual one, which rests on the sound waves.", "The dispersion's lines are in the reciprocal axes of the conventional cell, and run from Γ up to the wave that doubles the primitive cell. A point with * is interpolated, which is least sure for the lowest branches, and can make a real mode imaginary. At ζ = 0 the longitudinal modes have their shift for that direction.", "Wavevectors q are in the reciprocal axes of the conventional cell.", "The values leave out spin–orbit coupling.", "The remaining notes are on the crystal's structure and ground state.", "Without spin–orbit coupling, a narrow gap in r²SCAN+rVV10 of a compound of Sb, Te, Hg or Tl can be too wide as well as too narrow."], "structure": {"cell": {"a": 7.213, "b": 6.843, "c": 8.517, "beta": 106.97}, "sites": [["Sr", "2e", 0.2187, 0.25, 0.0581], ["Sr", "2e", 0.19, 0.25, 0.5451], ["Ge", "2e", 0.7713, 0.25, 0.1885], ["Te", "2e", 0.6071, 0.25, 0.417], ["Te", "2e", 0.5932, 0.25, 0.882], ["S", "4f", 0.0176, 0.5025, 0.7599]], "relaxed_in": "r²SCAN+rVV10", "starting_structure": "a guess, made by putting other elements into a known structure and scaling its cell"}, "values": {"has_imaginary_modes": false, "highest_frequency_cm-1": 395, "optical_frequencies_at_gamma_cm-1": [38, 42, 48, 54, 63, 66, 67, 74, 74, 78, 80, 82, 83, 92, 92, 102, 103, 104, 107, 110, 113, 122, 138, 168, 170, 174, 184, 189, 192, 200, 218, 251, 255, 257, 259, 366, 367, 386, 388], "highest_longitudinal_frequency_at_gamma_cm-1": 395, "frequencies_at_zone_boundary_cm-1": {"q = (0, 0, 1/2)": [29, 39, 45, 45, 46, 51, 60, 61, 63, 64, 74, 76, 80, 82, 83, 84, 90, 91, 100, 103, 108, 108, 111, 113, 121, 122, 170, 172, 181, 185, 185, 189, 213, 219, 250, 255, 260, 280, 366, 367, 386, 387], "q = (1/2, 0, 0)": [30, 36, 43, 43, 51, 53, 56, 62, 63, 65, 70, 76, 77, 80, 81, 84, 84, 96, 99, 100, 103, 104, 116, 118, 125, 143, 170, 170, 176, 187, 187, 192, 202, 218, 250, 257, 259, 270, 366, 367, 387, 394], "q = (1/2, 0, 1/2)": [33, 33, 38, 38, 43, 53, 56, 56, 62, 65, 68, 69, 81, 82, 82, 86, 94, 95, 106, 109, 111, 111, 115, 115, 124, 124, 170, 171, 181, 183, 185, 186, 211, 213, 249, 250, 260, 276, 366, 366, 387, 388], "q = (0, 1/2, 1/2)": [37, 37, 47, 47, 52, 52, 59, 59, 64, 64, 77, 77, 84, 84, 89, 89, 93, 93, 101, 101, 105, 105, 119, 119, 128, 128, 184, 184, 189, 189, 196, 196, 206, 206, 240, 240, 260, 260, 374, 374, 386, 386], "q = (1/2, 1/2, 0)": [38, 38, 44, 44, 55, 55, 60, 60, 64, 64, 74, 74, 79, 79, 84, 84, 94, 94, 99, 99, 108, 108, 130, 130, 134, 134, 184, 184, 187, 187, 192, 192, 208, 208, 244, 244, 257, 257, 376, 376, 385, 385], "q = (1/2, 1/2, 1/2)": [42, 42, 47, 47, 51, 51, 60, 60, 64, 64, 69, 69, 76, 76, 92, 92, 99, 99, 103, 103, 113, 113, 120, 120, 128, 128, 181, 181, 189, 189, 195, 195, 204, 204, 241, 241, 258, 258, 375, 375, 385, 385], "q = (0, 1/2, 0)": [42, 42, 45, 45, 50, 50, 53, 53, 66, 66, 74, 74, 82, 82, 87, 87, 95, 95, 103, 103, 104, 104, 116, 116, 134, 134, 183, 183, 187, 187, 195, 195, 208, 208, 241, 241, 257, 257, 375, 375, 389, 389]}, "dispersion_cm-1": {"(ζ, 0, 0)": {"ζ = 0": [0, 0, 0, 38, 42, 48, 54, 63, 66, 67, 74, 74, 77, 82, 82, 83, 92, 96, 102, 104, 105, 109, 113, 120, 122, 149, 168, 169, 174, 184, 189, 192, 200, 218, 251, 257, 258, 273, 365, 367, 386, 395], "ζ = 1/4*": [20, 31, 37, 40, 42, 46, 53, 61, 62, 68, 74, 75, 77, 79, 82, 83, 92, 94, 100, 101, 106, 106, 116, 118, 124, 146, 169, 170, 175, 185, 188, 192, 201, 218, 251, 257, 259, 272, 366, 367, 387, 395], "ζ = 1/2": [30, 36, 43, 43, 51, 53, 56, 62, 63, 65, 70, 76, 77, 80, 81, 84, 84, 96, 99, 100, 103, 104, 116, 118, 125, 143, 170, 170, 176, 187, 187, 192, 202, 218, 250, 257, 259, 270, 366, 367, 387, 394]}, "(0, ζ, 0)": {"ζ = 0": [0, 0, 0, 42, 42, 54, 61, 63, 66, 67, 74, 74, 78, 80, 82, 83, 92, 92, 102, 103, 104, 107, 113, 115, 122, 138, 168, 170, 184, 189, 192, 192, 200, 218, 251, 255, 257, 259, 367, 382, 386, 388], "ζ = 1/4*": [23, 26, 37, 42, 44, 58, 60, 61, 64, 68, 74, 74, 80, 81, 84, 88, 91, 92, 102, 102, 105, 105, 116, 116, 126, 137, 176, 176, 183, 188, 194, 195, 200, 216, 246, 250, 257, 258, 370, 379, 388, 388], "ζ = 1/2": [42, 42, 45, 45, 50, 50, 53, 53, 66, 66, 74, 74, 82, 82, 87, 87, 95, 95, 103, 103, 104, 104, 116, 116, 134, 134, 183, 183, 187, 187, 195, 195, 208, 208, 241, 241, 257, 257, 375, 375, 389, 389]}, "(0, 0, ζ)": {"ζ = 0": [0, 0, 0, 38, 42, 48, 54, 63, 67, 67, 74, 74, 77, 80, 82, 83, 92, 94, 102, 104, 104, 109, 113, 113, 122, 142, 168, 169, 174, 184, 189, 192, 209, 218, 251, 255, 257, 281, 365, 367, 386, 389], "ζ = 1/4*": [21, 23, 38, 40, 44, 49, 54, 62, 65, 70, 71, 76, 77, 77, 84, 84, 92, 94, 101, 102, 105, 109, 112, 113, 121, 134, 169, 172, 176, 185, 189, 190, 211, 219, 250, 256, 259, 281, 366, 367, 386, 388], "ζ = 1/2": [29, 39, 45, 45, 46, 51, 60, 61, 63, 64, 74, 76, 80, 82, 83, 84, 90, 91, 100, 103, 108, 108, 111, 113, 121, 122, 170, 172, 181, 185, 185, 189, 213, 219, 250, 255, 260, 280, 366, 367, 386, 387]}}, "density_of_states": {"bin_width_cm-1": 20, "percent_of_modes": [0, 5, 12, 15, 12, 11, 6, 0, 3, 11, 5, 0, 7, 2, 0, 0, 0, 0, 5, 5]}, "mean_frequency_cm-1": 146, "mean_frequency_by_element_cm-1": {"Sr": 97, "Ge": 198, "Te": 83, "S": 232}, "debye_temperature_of_the_mean_frequency_K": 280, "widest_gap_cm-1": 84, "branch_groups": [{"branches": 26, "range_cm-1": [0, 150], "kinetic_energy_percent": {"Sr": 44, "Te": 40, "Ge": 10}}, {"branches": 8, "range_cm-1": [168, 219], "kinetic_energy_percent": {"S": 71, "Te": 15}}, {"branches": 4, "range_cm-1": [240, 281], "kinetic_energy_percent": {"Ge": 46, "S": 42, "Te": 10}}, {"branches": 4, "range_cm-1": [365, 395], "kinetic_energy_percent": {"S": 74, "Ge": 25}}], "zero_point_energy_meV_per_atom": 27.2, "vibrational_free_energy_meV_per_atom": {"50 K": 26, "100 K": 20, "200 K": -6, "298 K": -42, "600 K": -196, "1000 K": -461}, "vibrational_entropy_J_per_K_mol_atoms": {"50 K": 7.1, "100 K": 16.9, "200 K": 30.8, "298 K": 40.0, "600 K": 56.9, "1000 K": 69.5}, "isochoric_heat_capacity_J_per_K_mol_atoms": {"50 K": 10.8, "100 K": 17.5, "200 K": 22.2, "298 K": 23.6, "600 K": 24.6, "1000 K": 24.8}, "isochoric_specific_heat_at_298_K_J_per_g_K": 0.291, "mean_on_site_force_constant_N_per_m": {"Sr": 56, "Ge": 219, "Te": 75, "S": 119}, "rms_displacement_along_one_axis_at_298_K_Å": {"Sr": 0.121, "Ge": 0.101, "Te": 0.136, "S": 0.11}, "rms_displacement_along_one_axis_at_0_K_Å": {"Sr": 0.048, "Ge": 0.042, "Te": 0.046, "S": 0.054}, "rms_displacement_by_axis_at_298_K_Å": {"Sr": {"a": 0.125, "b": 0.13, "c": 0.103}, "Ge": {"a": 0.101, "b": 0.103, "c": 0.1}, "Te": {"a": 0.118, "b": 0.172, "c": 0.107}, "S": {"a": 0.115, "b": 0.101, "c": 0.115}}}, "ground_state": {"method": "r²SCAN+rVV10", "program": "dft", "energy_above_hull_meV_per_atom": 17, "magnetic_order": "none"}, "notes_on_the_results": {"notes": ["The zone's boundary is listed only where a wave doubles the cell. The softest mode there has 87% of its kinetic energy on Te, and moves the atoms mostly along b. Te moves furthest."]}, "run_times": {"this_property": ["r²SCAN+rVV10 single point, 110 runs: from 18 s (14 atoms, 192 k-points) to 2.6 min (28 atoms, 96 k-points) on 16 vCPUs (AMD EPYC), summing to 2.1 h.", "r²SCAN DFPT permittivity and Born charges with their ground state (14 atoms, 60 k-points, 352-point k-mesh for the density and further k-points of its own for the field's response): 4.0 min on 16 vCPUs (AMD EPYC).", "phonopy, phonon spectrum and thermal properties from given force constants (14 atoms): 3 s on 4 vCPUs (AMD EPYC).", "phonopy, phonon density of states from given force constants (14 atoms): 2 s on 4 vCPUs (AMD EPYC).", "phonopy, phonon dispersion from given force constants (14 atoms): 3 s on 4 vCPUs (AMD EPYC).", "Together these used 34 vCPU-hours."]}}